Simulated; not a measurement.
{"series": "Diffusion of Cu along grain boundaries of Co (fcc)", "what_changes": "the boundary", "about": "These values are gathered from the members' own records, and the series may have further members that aren't given here. A pair of members is compared in the methods that have both. The methods disagree on it if two put it in opposite orders, each by more than any stated margin, and it's otherwise too close to tell if one is within that margin. Signs are counted likewise. A percentage is null where the mean size is within the margin. Agreement between methods doesn't show that they're right.", "quantities": [{"quantity": "activation energy in the easiest direction, in eV", "methods_and_checks": ["Each activation energy counts from the lowest state in its own cell, so a boundary that binds the mover can have a higher one than the crystal and still carry more. H, B, C, N and O were made to travel only as interstitials. This sort missed its lab check, of activation energies in metals. Differences between guests in one metal were off by 0.41 eV, or 148% of their measured size. Differences between metals' self-diffusion were off by 0.50 eV, or 54% of their measured size. Most guests' measurements are of the triple product, which includes segregation, and were compared with the route's top over the guest in the perfect crystal. The median of three of our higher-energy boundaries stood for a polycrystal. Each was taken in its easiest direction, though a real polycrystal needs the harder ones too."], "members": [{"member": "Σ3 (111)[1-10] symmetric tilt boundary"}, {"member": "Σ11 (113)[1-10] symmetric tilt boundary"}, {"member": "Σ3 (112)[1-10] symmetric tilt boundary"}, {"member": "Σ9 (221)[1-10] symmetric tilt boundary"}, {"member": "Σ5 (310)[001] symmetric tilt boundary"}]}, {"quantity": "segregation energy of the lowest state, in eV (negative where it's bound)", "methods_and_checks": ["Each activation energy counts from the lowest state in its own cell, so a boundary that binds the mover can have a higher one than the crystal and still carry more. H, B, C, N and O were made to travel only as interstitials. This sort missed its lab check, of activation energies in metals. Differences between guests in one metal were off by 0.41 eV, or 148% of their measured size. Differences between metals' self-diffusion were off by 0.50 eV, or 54% of their measured size. Most guests' measurements are of the triple product, which includes segregation, and were compared with the route's top over the guest in the perfect crystal. The median of three of our higher-energy boundaries stood for a polycrystal. Each was taken in its easiest direction, though a real polycrystal needs the harder ones too."], "members": [{"member": "Σ3 (111)[1-10] symmetric tilt boundary"}, {"member": "Σ11 (113)[1-10] symmetric tilt boundary"}, {"member": "Σ3 (112)[1-10] symmetric tilt boundary"}, {"member": "Σ9 (221)[1-10] symmetric tilt boundary"}, {"member": "Σ5 (310)[001] symmetric tilt boundary"}]}, {"quantity": "activation energy in the easiest direction less the perfect crystal's, in eV", "methods_and_checks": ["Each activation energy counts from the lowest state in its own cell, so a boundary that binds the mover can have a higher one than the crystal and still carry more. H, B, C, N and O were made to travel only as interstitials. This sort missed its lab check, of activation energies in metals. Differences between guests in one metal were off by 0.41 eV, or 148% of their measured size. Differences between metals' self-diffusion were off by 0.50 eV, or 54% of their measured size. Most guests' measurements are of the triple product, which includes segregation, and were compared with the route's top over the guest in the perfect crystal. The median of three of our higher-energy boundaries stood for a polycrystal. Each was taken in its easiest direction, though a real polycrystal needs the harder ones too."], "members": [{"member": "Σ3 (111)[1-10] symmetric tilt boundary"}, {"member": "Σ11 (113)[1-10] symmetric tilt boundary"}, {"member": "Σ3 (112)[1-10] symmetric tilt boundary"}, {"member": "Σ9 (221)[1-10] symmetric tilt boundary"}, {"member": "Σ5 (310)[001] symmetric tilt boundary"}]}, {"quantity": "activation energy of that mover's dilute flux in the easiest direction less the perfect crystal's, in eV (with the segregation energy counted)", "methods_and_checks": ["Each activation energy counts from the lowest state in its own cell, so a boundary that binds the mover can have a higher one than the crystal and still carry more. H, B, C, N and O were made to travel only as interstitials. This sort missed its lab check, of activation energies in metals. Differences between guests in one metal were off by 0.41 eV, or 148% of their measured size. Differences between metals' self-diffusion were off by 0.50 eV, or 54% of their measured size. Most guests' measurements are of the triple product, which includes segregation, and were compared with the route's top over the guest in the perfect crystal. The median of three of our higher-energy boundaries stood for a polycrystal. Each was taken in its easiest direction, though a real polycrystal needs the harder ones too."], "members": [{"member": "Σ3 (111)[1-10] symmetric tilt boundary"}, {"member": "Σ11 (113)[1-10] symmetric tilt boundary"}, {"member": "Σ3 (112)[1-10] symmetric tilt boundary"}, {"member": "Σ9 (221)[1-10] symmetric tilt boundary"}, {"member": "Σ5 (310)[001] symmetric tilt boundary"}]}]}